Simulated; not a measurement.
{"formula": "Li2ThBr6", "space_group": "P-31m", "property": "Bader charges", "method": {"name": "r²SCAN+rVV10, with Bader's analysis of the density", "program": "our DFT code", "known_error": "In our tests on over 100 crystals, our DFT code's and VASP's mean charges of an element differed by 0.01 e in the median, and by about 0.3 e at most, in perchlorates, where our DFT code's match a calculation with all the electrons."}, "notes": ["A Bader charge is not an oxidation state: in a salt it's usually smaller, and in an alloy it also counts how the atoms share the space.", "Our own script averages the atoms' charges, and gives any maximum of the density on a bond between two like atoms of a non-metal or metalloid to those atoms.", "The values leave out spin–orbit coupling.", "The remaining notes are on the crystal's structure and ground state.", "The gap of a halide in r²SCAN+rVV10 is typically 25 to 35% too narrow, by our tests.", "With spin–orbit coupling a gap in r²SCAN+rVV10 is usually too narrow, so it needn't be nearer the real one than the gap without."], "structure": {"cell": {"a": 6.921, "c": 6.333}, "sites": [["Li", "2c", "1/3", "2/3", 0], ["Th", "1a", 0, 0, 0], ["Br", "6k", 0.3433, 0, 0.2465]], "relaxed_in": "r²SCAN+rVV10", "starting_structure": "a guess, made by putting other elements into another crystal's structure, and relaxing or resizing it with learned potentials"}, "values": {"mean_charges_e": {"Li": 0.91, "Th": 2.45, "Br": -0.71}, "mean_basin_volumes_Å3": {"Li": 3.9, "Th": 21.0, "Br": 38.8}}, "ground_state": {"method": "r²SCAN+rVV10", "program": "our DFT code", "energy_above_hull_meV_per_atom": 22, "magnetic_order": "none"}, "run_times": {"this_property": ["Our DFT code, r²SCAN+rVV10 single point with Bader charges (9 atoms, 150 k-points): 20 s on 4 vCPUs (Intel Xeon)."]}}